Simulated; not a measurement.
{"series": "Single impacts of Ar at 25 eV on β-Si₃N₄(0001) with 6.0 NH₂ and 6.0 NH per nm², after 4.0 exchanges per nm² of NH₂ for Cl, along the normal", "what_changes": "the aim", "about": "These values are gathered from the members' own records, and the series may have further members that aren't given here. A pair of members is compared in the methods that have both. The methods disagree on it if two put it in opposite orders, each by more than any stated margin, and it's otherwise too close to tell if one is within that margin. Signs are counted likewise. A percentage is null where the mean size is within the margin. Agreement between methods doesn't show that they're right.", "quantities": [{"quantity": "the share of its energy that the projectile takes away, in %", "methods_and_checks": ["Each value is from one trajectory of a neutral atom into a slab at rest, by Born–Oppenheimer dynamics in VASP in the functional that is named. It hasn't been checked against measurements. The periodic cells are small, which can change what leaves and the damage. Such cells were tested against much larger ones with Ar, on a learned potential. Where either cell lost an atom off its top, both lost as many in about 70%. The counts of broken bonds differed by 28% of their mean. Bonds are judged by distance."], "members": [{"member": "a point 0.1 Å from the highest Si atom", "note": "In r²SCAN: The Ar is reflected, and keeps 4.73 eV (18.9% of its energy). Nothing else leaves within 254 fs. No bond is left broken or new. Its own record lists a doubt.", "r²SCAN": 18.9}, {"member": "point 1 of an evenly scattered sequence", "note": "In r²SCAN: The Ar is reflected, and keeps 2.12 eV (8.5% of its energy). Nothing else leaves within 495 fs. No bond is left broken or new.", "r²SCAN": 8.5}]}, {"quantity": "the projectile's greatest depth beneath the host's highest atom, in Å", "methods_and_checks": ["Each value is from one trajectory of a neutral atom into a slab at rest, by Born–Oppenheimer dynamics in VASP in the functional that is named. It hasn't been checked against measurements."], "members": [{"member": "a point 0.1 Å from the highest Si atom", "note": "Its own record lists a doubt.", "r²SCAN": 0.15}, {"member": "point 1 of an evenly scattered sequence", "r²SCAN": 0.31}]}, {"quantity": "the greatest kinetic energy of any of the slab's atoms, in eV", "methods_and_checks": ["Each value is from one trajectory of a neutral atom into a slab at rest, by Born–Oppenheimer dynamics in VASP in the functional that is named. It hasn't been checked against measurements."], "members": [{"member": "a point 0.1 Å from the highest Si atom", "note": "Its own record lists a doubt.", "r²SCAN": 6.07}, {"member": "point 1 of an evenly scattered sequence", "r²SCAN": 6.13}]}, {"quantity": "the potential energy at the step with the greatest force on the projectile, in eV", "methods_and_checks": ["Single points in VASP on structures from one r²SCAN trajectory for each member, counted from the slab at rest and the projectile far away. All the methods share those structures, and what an impact leaves is partly chance, so their agreement doesn't make a jump between members a trend. No such energy has been checked against a measurement."], "members": [{"member": "a point 0.1 Å from the highest Si atom", "note": "Its own record lists a doubt.", "r²SCAN": 6.33, "r²SCAN+rVV10": 6.19, "PBEsol": 5.87, "RPBE": 6.69}, {"member": "point 1 of an evenly scattered sequence", "r²SCAN": 9.29, "r²SCAN+rVV10": 9.08, "PBEsol": 8.56, "RPBE": 9.93}], "agreement": {"margin": 0.2, "all methods": {"on_each_member's_sign": {"agree": 2, "disagree": 0}, "on_each_pair's_order": {"agree": 1, "disagree": 0}}, "r²SCAN+rVV10 against r²SCAN": {"on_each_member's_sign": {"agree": 2, "disagree": 0}, "on_each_pair's_order": {"agree": 1, "disagree": 0}, "mean_difference": -0.175, "mean_absolute_difference_as_percent_of_the_mean_size": 2.2, "mean_absolute_difference_in_changes_between_members_as_percent_of_their_mean_size": 2.4}, "PBEsol against r²SCAN": {"on_each_member's_sign": {"agree": 2, "disagree": 0}, "on_each_pair's_order": {"agree": 1, "disagree": 0}, "mean_difference": -0.595, "mean_absolute_difference_as_percent_of_the_mean_size": 7.6, "mean_absolute_difference_in_changes_between_members_as_percent_of_their_mean_size": 9.1}, "RPBE against r²SCAN": {"on_each_member's_sign": {"agree": 2, "disagree": 0}, "on_each_pair's_order": {"agree": 1, "disagree": 0}, "mean_difference": 0.5, "mean_absolute_difference_as_percent_of_the_mean_size": 6.4, "mean_absolute_difference_in_changes_between_members_as_percent_of_their_mean_size": 9.5}}}]}